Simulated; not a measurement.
{"property": "nucleation of a metal on a surface: a small cluster, flat against heaped", "metal": "In", "atoms": 6, "substrate": "monolayer MoTe₂", "series": ["In clusters on monolayer MoTe₂, by the number of atoms", "Clusters of 6 atoms on monolayer MoTe₂, by the metal", "Clusters of 6 In atoms, by the substrate"], "slab": "It's one free-standing layer. Its cell has 48 atoms.", "method": "Plane-wave PAW DFT, with a dipole correction, a 2×2 k-mesh and 0.03 eV of Gaussian smearing, from which the energies are extrapolated to none. r²SCAN+rVV10 (cutoff 450 eV) chose the structures. PBEsol (420 eV) and rev-vdW-DF2 (420 eV) relaxed those again wherever they give a value, with no wider search. Each of these has its own lattice constant. HSE06+D3(BJ) (420 eV) gives single points on r²SCAN+rVV10's structures. In the DFT code each final energy had a search for lower electronic states with collinear spins, which doesn't try every magnetic order. There is no spin–orbit, zero-point or thermal term, and no vibrations were calculated. The free atom is in each method's lowest state, which needn't be the real atom's.", "search": "The learned potentials PET-MAD-S v1.6.0 and PET-OMat-S v1.0.0 (with D3) and a third one relaxed 490 random, grown and altered starts, and any that split or came within 4.3 Å of its periodic image was dropped. r²SCAN+rVV10 at 450 eV on a 1×1 k-mesh shifted off Γ began to relax 20 of their low structures, and went on with 8, of which 3 had the full settings. A potential also chose some of the relaxations' steps, but every structure here ends on DFT's own forces (at most 0.06 eV/Å, or 0.08 in the other relaxed methods). The lone adatom was relaxed from a structure that another search had found.", "definitions": "A cluster is heaped if an atom sits on top of others, or stands over 1.2 Å above one and clearly further from the slab, so an upright one counts. Any other is called flat, and can be tilted, puckered or even three-dimensional. Either may be a saddle. One under which a bond of the slab has parted counts apart, as reacted. Reactions, alloying and defects weren't searched for. But for their difference, the energies are of the lower of flat and heaped, and a positive binding is a gain.", "known_errors": "This method missed our own marks against measurements. In r²SCAN+rVV10, dimers' binding on metals had a median error of 47% (0.09 eV; always guessing the measured median gives 34%), too strong in 6 of 14, with the right sign in 10 of 11 changes over 0.1 eV. Lone atoms' binding, nearly all on metals, had a median error of 26% (0.53 eV; always guessing the measured median gives 15%), too strong in 21 of 26, with the right sign in 48 of 62 changes over 0.1 eV. Whether the flat cluster of six is the lower gave the observed wetting in 50 of 59 pairs, and wrongly said 'wets' in 9 and 'does not wet' in 0, while guessing that metals alone are wetted gets 50. No nitride, silica or passivated face was among these. A search of twice the effort from another seed, on 25 random pairs of this sort, ended over 0.1 eV lower for 8 of 129 structures and as much higher for 1 (by at most 1.2 eV, or 11% of that one's binding against free atoms). It found 6 forms that the first hadn't, and missed 3. With a denser mesh (and a metal one layer thicker) or a wider sheet, the binding per atom of 12 clusters of four against free atoms moved by at most 0.09 eV (2%). Heaped less flat moved by at most 0.11 eV (10% of its mean size), but for one case whose new search missed the lowest heap, by 2.0 eV.", "doubts": ["Some of these results are doubtful; see the notes after them."], "energies_eV": {"heaped less flat, for the whole cluster (positive if flat is lower)": {"r²SCAN+rVV10": 0.1, "PBEsol": -0.14, "rev-vdW-DF2": 0.02, "HSE06+D3(BJ)": 0.43}, "binding per atom, against lone adatoms": {"r²SCAN+rVV10": 0.56, "PBEsol": 0.66, "rev-vdW-DF2": 0.58, "HSE06+D3(BJ)": 0.25}, "binding of the last atom, against a lone adatom": {"r²SCAN+rVV10": 0.89, "PBEsol": 1.07, "rev-vdW-DF2": 0.86}, "binding per atom, against free atoms": {"r²SCAN+rVV10": 1.87, "PBEsol": 1.95, "rev-vdW-DF2": 1.76, "HSE06+D3(BJ)": 2.0}, "binding against two clusters, of 4 and 2 atoms": {"r²SCAN+rVV10": 1.25, "PBEsol": 1.32, "rev-vdW-DF2": 1.05, "HSE06+D3(BJ)": 0.89}, "binding against two clusters, of 3 and 3 atoms": {"r²SCAN+rVV10": 1.85, "PBEsol": 1.9, "rev-vdW-DF2": 1.59}}, "agreement_on_the_sign": {"heaped less flat, for the whole cluster (positive if flat is lower)": "the methods disagree", "binding per atom, against lone adatoms": "all 4 methods agree"}, "structures_in_r²SCAN+rVV10": {"surface_cell_ang": [[14.16, 0.0], [7.08, 12.26]], "flat": {"shape": "planar", "raised_atoms": 0, "distances_between_neighbours_ang": [2.97, 2.98, 3.06, 3.08, 3.09, 3.11, 3.13, 3.47, 3.57], "each_atom's_nearest_in_the_slab_ang": ["Te 3.16", "Te 3.08", "Te 2.93", "Te 3.18", "Te 3.17", "Te 3.09"], "heights_over_the_clean_slab's_highest_atom_but_H_ang": [3.11, 2.88, 2.77, 3.13, 3.14, 3.05], "largest_move_of_a_slab_atom_but_H_ang": 0.11, "bader_charge_e": 0.53, "atoms'_Hirshfeld_moments_muB": [0.0, 0.0, 0.0, 0.0, 0.0, 0.0], "moment_of_the_cell_muB": 0.0, "highest_filled_and_lowest_empty_level_on_the_mesh_from_the_vacuum_eV": [-4.14, -3.86], "binding_within_the_cluster_lifted_off_and_frozen_eV": 8.53, "binding_of_that_frozen_cluster_to_the_slab_eV": 2.69, "distance_to_its_periodic_image_ang": 7.6, "atoms_from_its_middle_ang": ["In 2.99 0.28 0.10", "In 1.04 -1.96 -0.13", "In -0.42 0.81 -0.24", "In 1.68 3.08 0.11", "In -3.40 0.24 0.13", "In -1.88 -2.44 0.03"], "nearest_slab_atoms_ang": ["Te -0.13 0.37 -3.12", "Te 1.63 -2.69 -3.07", "Te -1.86 -2.69 -3.05", "Te 3.39 0.35 -3.03", "Te -3.61 0.34 -3.04", "Te 1.64 3.38 -3.05"]}, "heaped": {"shape": "three-dimensional", "raised_atoms": 2, "distances_between_neighbours_ang": [2.88, 2.88, 2.91, 2.91, 2.92, 2.92, 2.95, 3.29, 3.31, 3.89, 3.9], "each_atom's_nearest_in_the_slab_ang": ["Te 3.34", "Te 5.32", "Te 5.63", "Te 3.34", "Te 3.36", "Te 3.36"], "heights_over_the_clean_slab's_highest_atom_but_H_ang": [3.16, 5.2, 5.5, 3.16, 2.87, 2.88], "largest_move_of_a_slab_atom_but_H_ang": 0.07, "bader_charge_e": 0.39, "atoms'_Hirshfeld_moments_muB": [0.0, 0.0, 0.0, 0.0, 0.0, 0.0], "moment_of_the_cell_muB": 0.0, "highest_filled_and_lowest_empty_level_on_the_mesh_from_the_vacuum_eV": [-4.34, -3.81], "binding_within_the_cluster_lifted_off_and_frozen_eV": 9.54, "binding_of_that_frozen_cluster_to_the_slab_eV": 1.59, "distance_to_its_periodic_image_ang": 10.1, "atoms_from_its_middle_ang": ["In 0.58 2.23 -0.64", "In -1.58 -0.92 1.41", "In 0.95 0.55 1.71", "In 2.22 -0.61 -0.64", "In -0.25 -2.06 -0.93", "In -1.91 0.81 -0.92"], "nearest_slab_atoms_ang": ["Te 1.42 2.86 -3.80", "Te 3.19 -0.21 -3.80", "Te -0.35 -0.20 -3.72", "Te 1.43 -3.29 -3.80", "Te -2.13 2.88 -3.81", "Te -2.12 -3.28 -3.78", "Te -3.90 -0.20 -3.78"]}}, "states_in_HSE06+D3(BJ)": {"flat": {"moment_of_the_cell_muB": 0.0, "highest_filled_and_lowest_empty_level_on_the_mesh_from_the_vacuum_eV": [-4.1, -3.67]}, "heaped": {"moment_of_the_cell_muB": 0.0, "highest_filled_and_lowest_empty_level_on_the_mesh_from_the_vacuum_eV": [-4.34, -3.62]}, "clean slab": {"band_edges_from_the_vacuum_on_a_3x3_mesh_through_Gamma_eV": [-5.21, -3.7]}, "D3's_part_of_heaped_less_flat_which_can_jump_with_coordination_eV": 0.59}, "lone_adatom": {"binding_against_the_free_atom_eV": {"r²SCAN+rVV10": 1.31, "PBEsol": 1.29, "rev-vdW-DF2": 1.18, "HSE06+D3(BJ)": 1.75}, "in_r²SCAN+rVV10": {"each_atom's_nearest_in_the_slab_ang": ["Te 3.12, Te 3.13, Te 3.21"], "heights_over_the_clean_slab's_highest_atom_but_H_ang": [2.33], "largest_move_of_a_slab_atom_but_H_ang": 0.19, "bader_charge_e": 0.54, "atoms'_Hirshfeld_moments_muB": [0.0], "moment_of_the_cell_muB": 1.0, "highest_filled_and_lowest_empty_level_on_the_mesh_from_the_vacuum_eV": [-3.82, -3.43]}}, "free_atom's_unpaired_electrons": {"r²SCAN+rVV10": 1.0, "PBEsol": 1.0, "rev-vdW-DF2": 1.0, "HSE06+D3(BJ)": 1.0}, "clean_slab_in_r²SCAN+rVV10": {"band_edges_from_the_vacuum_on_a_3x3_mesh_through_Gamma_eV": [-5.07, -3.9]}, "other_runs": "Those of the lone adatom, the clean slab and the other references are in this pair's record of two atoms, and each smaller cluster's in its own.", "notes_on_the_results": {"doubts": ["The program questioned the state or energy of the lone adatom in HSE06+D3(BJ) (dispersion_reference_change) and the heaped cluster of 5 in PBEsol (unconfirmed_state)."]}, "run_times": ["relaxations with a learned potential, and not DFT, 5 runs (54 atoms): 1 to 19 s each on one shared H100.", "search for a cluster's structures on the learned potential PET-MAD-S v1.6.0 (54 atoms): 265 s on 8 vCPUs (AMD EPYC).", "search for a cluster's structures on the learned potential PET-OMat-S v1.0.0 (54 atoms): 161 s on 8 vCPUs (Intel Xeon).", "r²SCAN+rVV10 points of a first look at a cluster, in the DFT code, 7 runs (54 atoms): 12 to 13 s each on one H100.", "r²SCAN+rVV10 points of a first look at a cluster (first steps chosen on PET-MAD-S v1.6.0, corrected to them), in the DFT code, 7 runs (54 atoms): 17 to 24 s each on one H100.", "r²SCAN+rVV10 points of a first look at a cluster (first steps chosen on PET-OMat-S v1.0.0, corrected to them), in the DFT code, 6 runs (54 atoms): 16 to 22 s each on one H100.", "r²SCAN+rVV10 points that relax a cluster (first steps chosen on PET-OMat-S v1.0.0, corrected to them), in the DFT code, 4 runs (54 atoms): 13 to 20 s each on one H100.", "r²SCAN+rVV10 points that relax a cluster (first steps chosen on PET-MAD-S v1.6.0, corrected to them), in the DFT code (54 atoms): 18 s on one H100.", "r²SCAN+rVV10 points that relax a cluster, in the DFT code, 2 runs (54 atoms): 12 to 14 s each on one H100.", "r²SCAN+rVV10 points that relax a cluster, with the search for lower states (first steps chosen on PET-OMat-S v1.0.0, corrected to them), in the DFT code, 3 runs (54 atoms): 28 to 43 s each on one H100.", "PBEsol points that relax a cluster, with the search for lower states (first steps chosen on PET-OMat-S v1.0.0, corrected to them), in the DFT code, 2 runs (54 atoms): 20 to 21 s each on one H100.", "rev-vdW-DF2 points that relax a cluster, with the search for lower states (first steps chosen on PET-OMat-S v1.0.0, corrected to them), in the DFT code, 2 runs (54 atoms): 27 to 30 s each on one H100.", "HSE06+D3(BJ) single point of a cluster on its slab, with the search for lower states, in the DFT code, 2 runs (54 atoms): 62 to 65 s each on one H100.", "r²SCAN+rVV10 single points of a cluster lifted off its slab, with the search for lower states, in the DFT code, 2 runs (6 atoms): 12 to 14 s each on one H100."]}